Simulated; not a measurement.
{"material": "amorphous As₃₅Ge₁₀Se₃₅.₈Te₁₉.₂", "family": "chalcogenide glasses", "design": {"Ge": 10, "As": 35, "Sb": 0, "Si": 0, "Ga": 0, "chalcogens": {"Se": 65, "Te": 35}}, "nominal_atomic_percent": {"As": 35, "Ge": 10, "Se": 35.75, "Te": 19.25}, "method": "One small cell of this glass, which a learned potential quenched from the melt. r²SCAN-D3 in the DFT code relaxed the atoms without spin, in a cell whose volume the potential had set, and HSE06 was run on the result. A gap lies between a cell's highest filled and lowest empty levels at Γ. The gap without tail states leaves about four orbitals per hundred atoms out of each band. The formation energy is from the elements' crystals, with no correction. The quench is many orders of magnitude faster than any real melt's, and the glass has no hydrogen or pores, so a deposited film may be denser or lighter. This composition may crystallise or unmix when it is really melted. In tests r²SCAN-D3 lowered the potential's resting cells by 20 to 75 meV/atom, so the potential's structures are approximate.", "check_against_measurements": "None of these values has been checked against measurements.", "atoms_in_the_cell": {"As": 28, "Ge": 8, "Se": 28, "Te": 15}, "shows_crystalline_order": false, "formation_energy_ev_per_atom": 0.002, "r2scan_gap_ev": 0.629, "r2scan_gap_without_tail_states_ev": 1.393, "hse06_gap_ev": 0.94, "hse06_gap_without_tail_states_ev": 1.816, "relaxation": {"converged": true, "steps": 21, "energy_change_ev": -2.157, "largest_force_left_ev_per_angstrom": 0.051}, "structure_from_the_learned_potential": {"cubic_cell_side_angstrom": 13.554, "positions_angstrom": {"As": [[10.818, 10.875, 4.195], [5.192, 7.352, 8.491], [4.584, 9.346, 4.493], [4.964, 11.351, 5.99], [3.766, 1.226, 13.116], [6.358, 1.848, 4.275], [1.211, 7.43, 4.523], [7.877, 8.362, 2.998], [12.939, 8.366, 12.44], [13.488, 10.593, 6.026], [6.466, 9.53, 8.226], [9.202, 2.673, 13.293], [13.154, 0.272, 4.698], [2.56, 4.136, 1.834], [0.174, 13.347, 9.889], [10.945, 4.89, 7.802], [12.847, 4.406, 3.832], [8.93, 9.893, 13.506], [7.654, 3.964, 4.435], [8.163, 7.609, 0.643], [12.834, 1.672, 0.709], [10.478, 0.862, 0.911], [8.912, 10.553, 2.434], [6.452, 1.628, 11.223], [11.689, 7.947, 9.132], [3.943, 3.719, 13.296], [5.429, 3.868, 7.802], [10.343, 6.443, 1.144]], "Ge": [[1.293, 6.659, 8.092], [13.51, 2.112, 3.075], [9.261, 4.249, 1.615], [3.235, 5.558, 10.446], [6.847, 11.217, 10.883], [7.201, 12.07, 5.19], [3.022, 10.979, 3.527], [12.53, 11.668, 13.064]], "Se": [[3.082, 8.074, 5.93], [7.497, 0.724, 6.056], [7.164, 12.148, 2.802], [12.744, 5.662, 9.356], [12.185, 9.657, 0.763], [3.033, 4.479, 8.302], [6.376, 5.925, 6.973], [13.021, 8.216, 6.089], [1.978, 13.16, 8.31], [4.147, 1.133, 10.729], [1.108, 5.09, 5.274], [7.655, 13.356, 10.129], [4.879, 10.672, 9.681], [7.0, 4.731, 2.227], [10.91, 13.272, 4.039], [9.787, 7.001, 8.036], [6.691, 10.762, 13.198], [3.688, 12.946, 4.665], [0.697, 10.544, 3.722], [2.369, 2.041, 2.975], [3.522, 11.152, 1.23], [2.02, 4.208, 11.969], [9.75, 3.046, 3.624], [6.135, 0.936, 13.533], [0.398, 13.105, 0.774], [8.214, 9.512, 9.913], [10.822, 8.011, 11.394], [2.078, 7.617, 10.222]], "Te": [[11.692, 13.302, 8.23], [2.06, 10.679, 7.685], [9.513, 3.434, 9.501], [9.097, 10.554, 6.137], [10.39, 12.929, 12.319], [4.675, 7.235, 0.944], [2.483, 8.867, 0.71], [12.53, 1.869, 6.695], [5.725, 6.201, 10.813], [10.138, 7.217, 3.621], [10.978, 3.848, 11.801], [4.054, 5.788, 3.237], [0.173, 5.379, 1.557], [4.355, 2.879, 5.632], [0.111, 10.779, 10.906]]}}, "structure_relaxed_by_dft": {"cubic_cell_side_angstrom": 13.554, "positions_angstrom": {"As": [[10.82, 10.684, 3.836], [5.141, 7.305, 8.524], [4.774, 9.474, 4.544], [5.04, 11.484, 6.027], [3.847, 1.026, 0.24], [6.727, 1.837, 4.43], [1.328, 7.154, 4.234], [7.751, 8.212, 2.893], [13.038, 8.367, 12.941], [0.043, 10.446, 5.879], [6.291, 9.509, 8.32], [9.136, 2.882, 13.016], [12.917, 0.103, 4.644], [2.232, 4.074, 1.693], [0.229, 13.398, 9.767], [10.832, 5.079, 7.662], [12.699, 4.32, 4.491], [8.851, 9.937, 13.378], [8.027, 3.961, 4.5], [8.04, 7.651, 0.485], [12.591, 1.985, 0.831], [10.225, 1.039, 0.799], [8.801, 10.382, 2.328], [5.995, 1.446, 11.456], [11.956, 7.889, 9.396], [3.93, 3.567, 13.49], [5.594, 3.899, 7.941], [10.293, 6.591, 0.953]], "Ge": [[1.345, 6.8, 7.639], [13.278, 2.176, 3.264], [9.16, 4.431, 1.388], [3.194, 5.566, 10.526], [6.739, 11.298, 10.904], [7.316, 12.023, 5.119], [3.127, 10.946, 3.46], [12.66, 12.006, 12.947]], "Se": [[3.382, 8.115, 5.976], [7.94, 0.581, 6.068], [7.383, 12.241, 2.718], [12.899, 5.58, 8.928], [12.173, 10.082, 0.761], [3.261, 4.325, 8.42], [6.552, 5.996, 7.114], [13.094, 8.103, 6.153], [1.913, 13.147, 8.091], [3.86, 0.305, 11.492], [1.337, 4.998, 5.444], [7.403, 13.498, 10.241], [4.743, 10.614, 9.818], [7.007, 4.779, 2.458], [10.802, 13.071, 3.587], [9.861, 7.151, 8.409], [6.584, 10.79, 13.194], [3.771, 12.963, 4.545], [0.847, 10.29, 3.566], [2.15, 2.141, 3.119], [3.496, 11.274, 1.128], [2.109, 4.057, 12.006], [10.019, 3.205, 3.317], [6.297, 1.001, 0.278], [0.415, 0.025, 0.687], [8.189, 9.717, 9.855], [11.083, 7.841, 11.58], [1.729, 7.399, 10.216]], "Te": [[11.674, 12.809, 8.312], [2.154, 10.659, 7.458], [9.934, 3.198, 9.265], [9.095, 10.222, 5.813], [10.546, 13.249, 12.142], [4.4, 7.139, 0.683], [2.586, 9.099, 0.102], [11.931, 1.445, 6.688], [5.614, 6.406, 10.992], [10.229, 7.277, 3.458], [11.112, 3.901, 11.668], [3.624, 5.884, 3.096], [13.031, 5.954, 2.451], [4.676, 2.815, 5.71], [0.328, 10.966, 10.884]]}}, "run_times": ["a learned potential's quench at 0.5 K/ps in LAMMPS, 4 melts to a run, 4 runs (400 atoms): 6,043 to 6,833 s each on 4 vCPUs (AMD EPYC).", "a learned potential's quench of 6 small cells in LAMMPS (79 atoms): 244 s on 4 vCPUs (AMD EPYC).", "r²SCAN-D3 relaxation, 6 runs (79 to 81 atoms): 214 to 385 s each on 16 vCPUs (AMD EPYC).", "r²SCAN-D3 single point, 6 runs (79 to 81 atoms): 9 to 22 s each on 16 vCPUs (AMD EPYC, Intel Xeon).", "HSE06 single point, 6 runs (79 to 81 atoms): 31 to 96 s each on 16 vCPUs (AMD EPYC, Intel Xeon)."]}